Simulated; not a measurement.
{"formula": "Mg2ZnGa3", "space_group": "Cm", "property": "Bader charges", "method": {"name": "r²SCAN, with Bader's analysis of the density", "program": "our DFT code", "known_error": "In our tests on over 100 crystals, our DFT code's and VASP's mean charges of an element differed by 0.01 e in the median, and by about 0.3 e at most, in perchlorates, where our DFT code's match a calculation with all the electrons."}, "notes": ["Sites are numbered by element in the order of the structure's list, and are given only where an element's atoms differ by 0.05 e or more.", "A Bader charge is not an oxidation state: in a salt it's usually smaller, and in an alloy it also counts how the atoms share the space.", "Our own script averages the atoms' charges, and gives any maximum of the density on a bond between two like atoms of a non-metal or metalloid to those atoms.", "Electrons between the atoms, as in an electride, count as an atom's unless the density has a maximum there."], "caution": "The crystal's structure or ground state is in some doubt; see the notes after the results.", "structure": {"cell": {"a": 11.472, "b": 4.071, "c": 7.052, "beta": 138.53}, "sites": [["Mg", "2a", 0, 0, 0], ["Mg", "2a", 0.1336, 0, 0.6101], ["Zn", "2a", 0.4035, 0, 0.5486], ["Ga", "2a", 0.4141, 0, 0.1894], ["Ga", "2a", 0.7271, 0, 0.0587], ["Ga", "2a", 0.7188, 0, 0.4226]], "relaxed_in": "r²SCAN", "starting_structure": "a guess, made by putting other elements into another crystal's structure, and relaxing or resizing it with learned potentials"}, "values": {"mean_charges_e": {"Mg": 1.55, "Zn": -0.23, "Ga": -0.96}, "charges_of_unlike_sites_e": {"Ga1": -1.23, "Ga2": -0.39, "Ga3": -1.25}, "mean_basin_volumes_Å3": {"Mg": 7.1, "Zn": 19.4, "Ga": 25.2}}, "ground_state": {"method": "r²SCAN", "program": "our DFT code", "energy_above_hull_meV_per_atom": 32, "magnetic_order": "none"}, "notes_on_the_results": {"notes": ["The remaining notes are on the crystal's structure and ground state.", "The crystal's relaxation moved far from the starting structure."]}, "run_times": {"this_property": ["Our DFT code, r²SCAN single point with Bader charges (6 atoms, 864 k-points): 51 s on 4 vCPUs (AMD EPYC)."]}}